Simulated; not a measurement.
{"formula": "YPd4In8", "space_group": "I4/mmm", "property": "Bader charges", "method": {"name": "r²SCAN, with Bader's analysis of the density", "program": "our DFT code", "known_error": "In our tests on over 100 crystals, our DFT code's and VASP's mean charges of an element differed by 0.01 e in the median, and by about 0.3 e at most, in perchlorates, where our DFT code's match a calculation with all the electrons."}, "notes": ["Sites are numbered by element in the order of the structure's list, and are given only where an element's atoms differ by 0.05 e or more.", "A Bader charge is not an oxidation state: in a salt it's usually smaller, and in an alloy it also counts how the atoms share the space.", "Our own script averages the atoms' charges, and gives any maximum of the density on a bond between two like atoms of a non-metal or metalloid to those atoms.", "Electrons between the atoms, as in an electride, count as an atom's unless the density has a maximum there."], "structure": {"cell": {"a": 9.502, "c": 5.839}, "sites": [["Y", "2a", 0, 0, 0], ["Pd", "8f", 0.25, 0.25, 0.25], ["In", "8i", 0.3368, 0, 0], ["In", "8j", 0.2799, 0.5, 0]], "relaxed_in": "r²SCAN", "starting_structure": "a guess, made by putting other elements into a known structure and scaling its cell"}, "values": {"mean_charges_e": {"Y": 1.6, "Pd": -0.71, "In": 0.15}, "charges_of_unlike_sites_e": {"In1": 0.12, "In2": 0.18}, "mean_basin_volumes_Å3": {"Y": 18.1, "Pd": 19.7, "In": 20.8}}, "ground_state": {"method": "r²SCAN", "program": "our DFT code", "energy_above_hull_meV_per_atom": 80, "magnetic_order": "none"}, "run_times": {"this_property": ["Our DFT code, r²SCAN single point with Bader charges (13 atoms, 360 k-points): 61 s on 4 vCPUs (Intel Xeon)."]}}